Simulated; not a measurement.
{"series": "Reactions of TaH3Cp2 in the gas: exchange at Ta–H", "what_changes": "the other molecule", "about": "These values are gathered from the members' own records, and the series may have further members that aren't given here. A pair of members is compared in the methods that have both. The methods disagree on it if two put it in opposite orders, each by more than any stated margin, and it's otherwise too close to tell if one is within that margin. Signs are counted likewise. A percentage is null where the mean size is within the margin. Agreement between methods doesn't show that they're right.", "quantities": [{"quantity": "the reaction's enthalpy at 298 K, in kJ/mol", "methods_and_checks": ["Single points in def2-TZVPD in PySCF, on ωB97X-D3(BJ) structures (or in a few cases ωB97X-V's) that the learned potential OrbMol-v2 proposed, with harmonic thermal terms. Each is one reaction of free molecules in the gas, which was listed by rule, and the pair may react faster in another way. Against measurements on small molecules, ωB97M-V missed three of our five marks. Its reaction enthalpies are off by 7 kJ/mol on average (8%) in 27 cases with no transition metal, which passed, and by 20 (24%) in 14 with one, which missed. Its 16 rates of abstraction are off threefold on average, which passed. Its 12 other rates are off twentyfold, and their changes between like cases by 106%, which missed. The worst are its only two of transition metals: Ti(NMe2)4 with NH3 is ten million times too slow, for no known reason, and Fe(CO)4 with H2, which changes spin, 20,000 times too fast. Its 20 activation energies are off by 7 kJ/mol (42%), which missed. In that order CCSD(T), which lacks that Ti case, is off by 6%, 16%, elevenfold, eightfold and 21%. Four more cases have no calculated rate. Nearly all the rates are of silanes and germanes, and none is of Mo, W, Ru, Rh or Ir, nor of an exchange between centres, a silylation, an addition to an oxo or a transfer of O."], "members": [{"member": "TaH3Cp2 + Al(CH3)3 → TaH2(CH3)Cp2 + AlH(CH3)2 (Cp is cyclopentadienyl, C5H5)", "ωB97M-V": 67.9, "PW6B95-D3(BJ)": 66.2, "PBE0-D3(BJ)": 71.4, "r²SCAN-D4": 70.8}, {"member": "TaH3Cp2 + AlCl3 → TaH2Cp2Cl + AlHCl2 (Cp is cyclopentadienyl, C5H5)", "note": "Its own record has doubts.", "ωB97M-V": 59.3, "PW6B95-D3(BJ)": 55.8, "PBE0-D3(BJ)": 60.5, "r²SCAN-D4": 63.9}, {"member": "TaH3Cp2 + CH3C(O)OH → TaH2(CH3C(O)O)Cp2 + H2 (Cp is cyclopentadienyl, C5H5)", "note": "Its own record has doubts.", "ωB97M-V": -48.6, "PW6B95-D3(BJ)": -51.8, "PBE0-D3(BJ)": -36.2, "r²SCAN-D4": -52.4}, {"member": "TaH3Cp2 + CH3CH2OH → TaH2(CH3CH2O)Cp2 + H2 (Cp is cyclopentadienyl, C5H5)", "ωB97M-V": -19.6, "PW6B95-D3(BJ)": -22.9, "PBE0-D3(BJ)": -12.4, "r²SCAN-D4": -31.1}, {"member": "TaH3Cp2 + CH3OH → TaH2(CH3O)Cp2 + H2 (Cp is cyclopentadienyl, C5H5)", "ωB97M-V": -18.3, "PW6B95-D3(BJ)": -21.9, "PBE0-D3(BJ)": -11.2, "r²SCAN-D4": -30.5}, {"member": "TaH3Cp2 + CH3SH → TaH2(CH3S)Cp2 + H2 (Cp is cyclopentadienyl, C5H5)", "ωB97M-V": -43.9, "PW6B95-D3(BJ)": -53.8, "PBE0-D3(BJ)": -48.9, "r²SCAN-D4": -50.9}, {"member": "TaH3Cp2 + HBr → TaH2Cp2Br + H2 (Cp is cyclopentadienyl, C5H5)", "ωB97M-V": -85.6, "PW6B95-D3(BJ)": -94.3, "PBE0-D3(BJ)": -86.8, "r²SCAN-D4": -89.0}, {"member": "TaH3Cp2 + HCOOH → TaH2(HCOO)Cp2 + H2 (Cp is cyclopentadienyl, C5H5)", "ωB97M-V": -54.1, "PW6B95-D3(BJ)": -57.7, "PBE0-D3(BJ)": -42.6, "r²SCAN-D4": -59.1}, {"member": "TaH3Cp2 + HCl → TaH2Cp2Cl + H2 (Cp is cyclopentadienyl, C5H5)", "ωB97M-V": -72.8, "PW6B95-D3(BJ)": -78.6, "PBE0-D3(BJ)": -70.6, "r²SCAN-D4": -77.3}, {"member": "TaH3Cp2 + HI → TaH2Cp2I + H2 (Cp is cyclopentadienyl, C5H5)", "ωB97M-V": -94.2, "PW6B95-D3(BJ)": -104.9, "PBE0-D3(BJ)": -98.9, "r²SCAN-D4": -95.4}, {"member": "TaH3Cp2 + N2H4 → TaH2(NH2NH)Cp2 + H2 (Cp is cyclopentadienyl, C5H5)", "note": "Its own record has doubts.", "ωB97M-V": 18.2, "PW6B95-D3(BJ)": 11.8, "PBE0-D3(BJ)": 20.6, "r²SCAN-D4": 6.7}, {"member": "TaH3Cp2 + PH3 → TaH2(PH2)Cp2 + H2 (Cp is cyclopentadienyl, C5H5)", "ωB97M-V": -15.8, "PW6B95-D3(BJ)": -24.7, "PBE0-D3(BJ)": -23.8, "r²SCAN-D4": -20.3}, {"member": "TaH3Cp2 + Si2H6 → TaH2(SiH3)Cp2 + SiH4 (Cp is cyclopentadienyl, C5H5)", "ωB97M-V": -44.0, "PW6B95-D3(BJ)": -45.0, "PBE0-D3(BJ)": -40.0, "r²SCAN-D4": -33.1}, {"member": "TaH3Cp2 + SiH2Cl2 → TaH2Cp2Cl + SiH3Cl (Cp is cyclopentadienyl, C5H5)", "note": "Its own record has doubts.", "ωB97M-V": 9.5, "PW6B95-D3(BJ)": 5.0, "PBE0-D3(BJ)": 10.3, "r²SCAN-D4": 10.5}, {"member": "TaH3Cp2 + SiH3N(CH3)2 → TaH2(N(CH3)2)Cp2 + SiH4 (Cp is cyclopentadienyl, C5H5)", "ωB97M-V": 64.3, "PW6B95-D3(BJ)": 57.9, "PBE0-D3(BJ)": 64.9, "r²SCAN-D4": 58.8}, {"member": "TaH3Cp2 + SiH4 → TaH2(SiH3)Cp2 + H2 (Cp is cyclopentadienyl, C5H5)", "note": "Its own record has doubts.", "ωB97M-V": -25.7, "PW6B95-D3(BJ)": -34.2, "PBE0-D3(BJ)": -35.2, "r²SCAN-D4": -26.6}, {"member": "TaH3Cp2 + Zn(C2H5)2 → TaH2(C2H5)Cp2 + ZnH(C2H5) (Cp is cyclopentadienyl, C5H5)", "note": "Its own record has doubts.", "ωB97M-V": 38.9, "PW6B95-D3(BJ)": 38.6, "PBE0-D3(BJ)": 44.9, "r²SCAN-D4": 43.5}], "agreement": {"margin": 4.0, "all methods": {"on_each_member's_sign": {"agree": 17, "disagree": 0}, "on_each_pair's_order": {"agree": 120, "disagree": 6, "too_close_to_tell": 10}}, "PW6B95-D3(BJ) against ωB97M-V": {"on_each_member's_sign": {"agree": 17, "disagree": 0}, "on_each_pair's_order": {"agree": 128, "disagree": 0, "too_close_to_tell": 8}, "mean_difference": -5.29, "mean_absolute_difference_as_percent_of_the_mean_size": 11.5, "mean_absolute_difference_in_changes_between_members_as_percent_of_their_mean_size": 6.2}, "PBE0-D3(BJ) against ωB97M-V": {"on_each_member's_sign": {"agree": 17, "disagree": 0}, "on_each_pair's_order": {"agree": 126, "disagree": 2, "too_close_to_tell": 8}, "mean_difference": 1.79, "mean_absolute_difference_as_percent_of_the_mean_size": 11.2, "mean_absolute_difference_in_changes_between_members_as_percent_of_their_mean_size": 12.0}, "r²SCAN-D4 against ωB97M-V": {"on_each_member's_sign": {"agree": 17, "disagree": 0}, "on_each_pair's_order": {"agree": 124, "disagree": 2, "too_close_to_tell": 10}, "mean_difference": -2.76, "mean_absolute_difference_as_percent_of_the_mean_size": 12.2, "mean_absolute_difference_in_changes_between_members_as_percent_of_their_mean_size": 12.0}}}, {"quantity": "the enthalpy of the fastest path's highest saddle over the free reactants at 298 K, in kJ/mol", "methods_and_checks": ["Single points in def2-TZVPD in PySCF, on ωB97X-D3(BJ) structures (or in a few cases ωB97X-V's) that the learned potential OrbMol-v2 proposed, with harmonic thermal terms. Each is one reaction of free molecules in the gas, which was listed by rule, and the pair may react faster in another way. Against measurements on small molecules, ωB97M-V missed three of our five marks. Its reaction enthalpies are off by 7 kJ/mol on average (8%) in 27 cases with no transition metal, which passed, and by 20 (24%) in 14 with one, which missed. Its 16 rates of abstraction are off threefold on average, which passed. Its 12 other rates are off twentyfold, and their changes between like cases by 106%, which missed. The worst are its only two of transition metals: Ti(NMe2)4 with NH3 is ten million times too slow, for no known reason, and Fe(CO)4 with H2, which changes spin, 20,000 times too fast. Its 20 activation energies are off by 7 kJ/mol (42%), which missed. In that order CCSD(T), which lacks that Ti case, is off by 6%, 16%, elevenfold, eightfold and 21%. Four more cases have no calculated rate. Nearly all the rates are of silanes and germanes, and none is of Mo, W, Ru, Rh or Ir, nor of an exchange between centres, a silylation, an addition to an oxo or a transfer of O."], "members": [{"member": "TaH3Cp2 + Al(CH3)3 → TaH2(CH3)Cp2 + AlH(CH3)2 (Cp is cyclopentadienyl, C5H5)", "ωB97M-V": 112.2, "PW6B95-D3(BJ)": 95.6, "PBE0-D3(BJ)": 104.1, "r²SCAN-D4": 105.4}, {"member": "TaH3Cp2 + AlCl3 → TaH2Cp2Cl + AlHCl2 (Cp is cyclopentadienyl, C5H5)", "note": "Its own record has doubts.", "ωB97M-V": 2.9, "PW6B95-D3(BJ)": -9.0, "PBE0-D3(BJ)": -4.0, "r²SCAN-D4": 3.0}, {"member": "TaH3Cp2 + CH3C(O)OH → TaH2(CH3C(O)O)Cp2 + H2 (Cp is cyclopentadienyl, C5H5)", "note": "Its own record has doubts.", "ωB97M-V": 85.0, "PW6B95-D3(BJ)": 79.4, "PBE0-D3(BJ)": 76.4, "r²SCAN-D4": 56.1}, {"member": "TaH3Cp2 + CH3CH2OH → TaH2(CH3CH2O)Cp2 + H2 (Cp is cyclopentadienyl, C5H5)", "ωB97M-V": 123.5, "PW6B95-D3(BJ)": 112.9, "PBE0-D3(BJ)": 124.4, "r²SCAN-D4": 106.5}, {"member": "TaH3Cp2 + CH3OH → TaH2(CH3O)Cp2 + H2 (Cp is cyclopentadienyl, C5H5)", "ωB97M-V": 124.0, "PW6B95-D3(BJ)": 113.5, "PBE0-D3(BJ)": 124.9, "r²SCAN-D4": 106.6}, {"member": "TaH3Cp2 + CH3SH → TaH2(CH3S)Cp2 + H2 (Cp is cyclopentadienyl, C5H5)", "ωB97M-V": 128.1, "PW6B95-D3(BJ)": 106.4, "PBE0-D3(BJ)": 111.7, "r²SCAN-D4": 106.4}, {"member": "TaH3Cp2 + HBr → TaH2Cp2Br + H2 (Cp is cyclopentadienyl, C5H5)", "ωB97M-V": 50.2, "PW6B95-D3(BJ)": 40.0, "PBE0-D3(BJ)": 48.3, "r²SCAN-D4": 48.1}, {"member": "TaH3Cp2 + HCOOH → TaH2(HCOO)Cp2 + H2 (Cp is cyclopentadienyl, C5H5)", "ωB97M-V": 92.5, "PW6B95-D3(BJ)": 77.7, "PBE0-D3(BJ)": 88.8, "r²SCAN-D4": 72.4}, {"member": "TaH3Cp2 + HCl → TaH2Cp2Cl + H2 (Cp is cyclopentadienyl, C5H5)", "ωB97M-V": 67.4, "PW6B95-D3(BJ)": 57.9, "PBE0-D3(BJ)": 66.9, "r²SCAN-D4": 62.9}, {"member": "TaH3Cp2 + HI → TaH2Cp2I + H2 (Cp is cyclopentadienyl, C5H5)", "ωB97M-V": 45.6, "PW6B95-D3(BJ)": 33.3, "PBE0-D3(BJ)": 40.7, "r²SCAN-D4": 44.7}, {"member": "TaH3Cp2 + N2H4 → TaH2(NH2NH)Cp2 + H2 (Cp is cyclopentadienyl, C5H5)", "note": "Its own record has doubts.", "ωB97M-V": 190.9, "PW6B95-D3(BJ)": 182.1, "PBE0-D3(BJ)": 183.8, "r²SCAN-D4": 181.8}, {"member": "TaH3Cp2 + PH3 → TaH2(PH2)Cp2 + H2 (Cp is cyclopentadienyl, C5H5)", "ωB97M-V": 174.6, "PW6B95-D3(BJ)": 152.8, "PBE0-D3(BJ)": 153.9, "r²SCAN-D4": 152.3}, {"member": "TaH3Cp2 + Si2H6 → TaH2(SiH3)Cp2 + SiH4 (Cp is cyclopentadienyl, C5H5)", "ωB97M-V": 182.4, "PW6B95-D3(BJ)": 155.4, "PBE0-D3(BJ)": 165.9, "r²SCAN-D4": 173.5}, {"member": "TaH3Cp2 + SiH2Cl2 → TaH2Cp2Cl + SiH3Cl (Cp is cyclopentadienyl, C5H5)", "note": "Its own record has doubts.", "ωB97M-V": 77.5, "PW6B95-D3(BJ)": 59.0, "PBE0-D3(BJ)": 75.3, "r²SCAN-D4": 80.3}, {"member": "TaH3Cp2 + SiH3N(CH3)2 → TaH2(N(CH3)2)Cp2 + SiH4 (Cp is cyclopentadienyl, C5H5)", "ωB97M-V": 129.8, "PW6B95-D3(BJ)": 109.6, "PBE0-D3(BJ)": 129.4, "r²SCAN-D4": 130.9}, {"member": "TaH3Cp2 + Zn(C2H5)2 → TaH2(C2H5)Cp2 + ZnH(C2H5) (Cp is cyclopentadienyl, C5H5)", "note": "Its own record has doubts.", "ωB97M-V": 86.5, "PW6B95-D3(BJ)": 69.3, "PBE0-D3(BJ)": 84.2, "r²SCAN-D4": 75.9}], "agreement": {"margin": 4.0, "all methods": {"on_each_member's_sign": {"agree": 15, "disagree": 0, "too_close_to_tell": 1}, "on_each_pair's_order": {"agree": 101, "disagree": 7, "too_close_to_tell": 12}}, "PW6B95-D3(BJ) against ωB97M-V": {"on_each_member's_sign": {"agree": 15, "disagree": 0, "too_close_to_tell": 1}, "on_each_pair's_order": {"agree": 110, "disagree": 2, "too_close_to_tell": 8}, "mean_difference": -14.8, "mean_absolute_difference_as_percent_of_the_mean_size": 14.2, "mean_absolute_difference_in_changes_between_members_as_percent_of_their_mean_size": 11.4}, "PBE0-D3(BJ) against ωB97M-V": {"on_each_member's_sign": {"agree": 15, "disagree": 0, "too_close_to_tell": 1}, "on_each_pair's_order": {"agree": 114, "disagree": 2, "too_close_to_tell": 4}, "mean_difference": -6.15, "mean_absolute_difference_as_percent_of_the_mean_size": 6.1, "mean_absolute_difference_in_changes_between_members_as_percent_of_their_mean_size": 12.2}, "r²SCAN-D4 against ωB97M-V": {"on_each_member's_sign": {"agree": 15, "disagree": 0, "too_close_to_tell": 1}, "on_each_pair's_order": {"agree": 106, "disagree": 4, "too_close_to_tell": 10}, "mean_difference": -10.4, "mean_absolute_difference_as_percent_of_the_mean_size": 10.4, "mean_absolute_difference_in_changes_between_members_as_percent_of_their_mean_size": 19.1}}}]}